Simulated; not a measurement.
{"property": "local vibrational modes of a defect", "host": "3C-SiC", "formula": "SiC", "defect": "C on a site of Si paired with an interstitial H", "symbol": "C_Si–H_i", "charge": "0", "space_group_of_the_host": "F-43m", "series": ["Local modes of an interstitial H paired with another defect, in 3C-SiC", "Local modes of C_Si–H_i in 3C-SiC, by charge", "Local modes of C_Si–H_i(0) across hosts"], "method": "Every value is calculated by DFT, and not measured, in the plane-wave PAW program VASP 6.6.1, and is in the meta-GGA r²SCAN unless it's under another method's name. The cell has 90 sites, on the lattice of r²SCAN in our DFT code, with one mean-value k-point, a cutoff of 500 eV and the PAW files C_GW_new, H_GW and Si. Each run began with a rough one in PBEsol. The form and spin that it starts from were the lowest at this charge in HSE06, in a search of many sites, shapes and spins in our DFT code, on an earlier build, in which this charge is stable for some Fermi levels. That leaves out states whose carrier spreads into the host's bands. Such a search misses a lower form in about 4% of cases. r²SCAN relaxed that start, and moved each light atom (H#2 and C#1) by ±0.02 Å along three axes. The other force constants began as the perfect supercell's in r²SCAN, with guessed springs for new bonds. Those that a local mode needs were then calculated, by further moves along it, until at least 95% of it lay along calculated moves. That analysis is by our own code. To compare methods, the screened hybrid HSE06 and the GGAs PBEsol and RPBE were each set to relax the defect in that cell, and to move it there along the highest of those modes, up to three (only the highest of a degenerate set), allowing for a small change in their shape. All keep that one lattice. Each method's own would change its values. A stretch's anharmonic levels solve Schrödinger's equation on r²SCAN's curve along that mode alone. That leaves out its coupling to bends, rotation and the neighbours' own motion, which matters most for H between two atoms or in a strong hydrogen bond. There is no dispersion term, spin–orbit coupling, temperature or zero-point expansion of the lattice.", "lab_check": "For modes of H, r²SCAN passed a check against 43 measured lines, mostly stretches, in Si, Ge, III–V and II–VI compounds and oxides. Taking the anharmonic fundamental where one is given, it was 3.3% off on average and 12% at worst, and its changes between defects in one host were 15% off, with the right sign in all 61 that were over 3%. Ten of those stretches have only a harmonic value, which was 5% too high on average. With the same anharmonic shifts, HSE06 was about 4% off (mostly too high), PBEsol 6% (mostly too low) and RPBE 3%. For modes of heavier atoms, r²SCAN passed a check against 45 measured lines in semiconductors, with none in an oxide. It found no mode for one. Its harmonic values of the rest were 2.0% off on average and 9% at worst, and its changes between defects in one host were 8% off, with the right sign in 269 of the 270 that were over 3%. HSE06 was about 2% off, and PBEsol and RPBE 3 to 4% too low. Over both H and heavier atoms, 45 isotope shifts were 4.6% off. Most of the measured lines were read in abstracts, reviews and tables, and no mode in a gap of the host's bands was among them.", "known_error": "In 95 defects in oxides, nitrides and other crystals with wide gaps, a cell of about twice this size changed local modes by 0.5% on average and 2.6% at most, but for one that relaxed otherwise. A 2×2×2 k-mesh changed those of about 120 defects by 0.2% on average and 3% at most. Harder PAW files at 950 eV changed 115 defects' modes by 0.5% on average and 7% at most. Moving every atom changed three defects' by at most 0.2%. A mode near a band's edge can count as local in one cell and not in another, and one can be missed if it's weakly localised, above all in a gap, or if it lies mostly on a displaced neighbour. Under 1,000 cm⁻¹ HSE06's values, which come from its forces, are now and then rough. ", "definitions": "A local mode here lies outside the perfect crystal's phonon bands (over 1% above their top, or in a gap and 2.5% clear of them), and has at least 30% of its kinetic energy on the light atoms and their neighbours. The defect's other atoms may have modes of their own, which are given apart, and only where they were calculated and lie over 2% above the bands. The point group is that of the atoms within about 3 Å of the defect, to 0.05 Å. Modes that it makes degenerate are given as one, at their mean, since the cell's shape and its k-points can split them, and can lower the point group too. Wavenumbers are harmonic unless they're called anharmonic, and are for each element's commonest isotope. Whether a mode shows in infrared absorption or Raman scattering isn't calculated. A light atom's force constants and own wavenumbers are with every other atom held, along its three principal axes, and aren't lines of a spectrum. Its quartiles are those of the wavenumbers among which its kinetic energy along that axis is shared once all atoms move. Inside the host's bands these are rough, since they rest mostly on the perfect crystal's force constants, and are no sharp lines. A small v is a vacancy.", "structure_in_r²SCAN": {"shape": "One C lies 0.58 Å from a 4-fold site of Si, with 3 C at 1.58 Å and 1 H at 1.63 Å. One H lies between the sites, with 1 C at 1.10 Å. Those two atoms are 1.63 Å apart.", "point_group": "C3v", "atoms_Å": {"C#1": "0.000 0.000 0.000", "H#2": "0.944 0.938 0.933", "C#3": "1.574 1.571 1.568", "C#4": "-0.692 -0.690 1.243", "C#5": "-0.691 1.244 -0.691", "C#6": "1.245 -0.690 -0.692", "Si#7": "0.366 2.559 2.560", "C#8": "-2.898 -0.741 3.571", "Si#9": "2.564 0.364 2.558", "Si#10": "2.566 2.561 0.363", "C#11": "-0.747 -2.893 3.570"}, "largest_force_left_eV/Å": 0.003}, "electrons_in_r²SCAN": {"net_spin_μB": 1, "moments_in_the_atoms'_spheres_μB": {"C#1": 0.38, "C#3": 0.05}, "least_gap_within_one_spin_at_the_k_point_eV": 1.53, "energies_of_other_net_spins_above_it_unrelaxed_eV": {"3 μB": 2.89}}, "top_of_the_host's_phonon_bands_in_r²SCAN": "965 cm⁻¹, from the force constants of a perfect cell of 216 sites. Those lack the long-range field of the longest longitudinal optical waves, which may lie higher, or in a gap. Without that field a gap among the optical bands can also close, and a mode in it then isn't listed.", "local_modes": [{"r²SCAN_wavenumber_cm⁻¹": 2857, "degeneracy": 1, "lies": "196% above the host's phonon bands", "motion": "It mainly stretches C#3–H#2.", "shares_of_its_kinetic_energy": {"H#2": 0.93, "C#3": 0.07}, "moves_for_a_longest_of_1": {"H#2": "-0.57 -0.58 -0.58", "C#3": "0.05 0.05 0.05"}, "changes_of_bonds_with_those_moves": {"H#2–C#3": 1.08, "C#1–H#2": -0.99}, "direction_of_H#2's_move": "0° from a ⟨111⟩ direction", "isotopes_in_r²SCAN": [{"change": "D in place of H at H#2", "wavenumber_cm⁻¹": 2094, "shift_cm⁻¹": -762.3, "ratio_of_H's_to_D's": 1.364}, {"change": "¹³C in place of ¹²C at C#3", "wavenumber_cm⁻¹": 2849, "shift_cm⁻¹": -7.6}], "anharmonic_in_r²SCAN": {"fundamental_cm⁻¹": "not given, as the stretch pulls on the neighbours too hard for one coordinate to describe it, which makes its harmonic value rough too", "change_in_C#3–H#2_in_Å_and_energy_in_eV": ["-0.287 2.281", "-0.143 0.401", "0.000 0.000", "0.143 0.203", "0.287 0.565", "0.430 0.885", "0.573 1.191"]}, "by_method_cm⁻¹": {"r²SCAN": 2857, "HSE06": 2942, "PBEsol": 2740, "RPBE": 2813}, "methods'_range_as_%_of_their_mean": 7.1}, {"r²SCAN_wavenumber_cm⁻¹": 1003, "degeneracy": 2, "split_in_this_cell_into_cm⁻¹": [1004, 1003], "lies": "4% above the host's phonon bands, but so near them that the longest longitudinal optical waves, which the cell lacks, may reach it", "motion": "H#2 moves across its bond to C#3: a bend, or wag.", "shares_of_its_kinetic_energy": {"H#2": 0.56, "C#3": 0.28, "C#1": 0.03}, "isotopes_in_r²SCAN": [{"change": "D in place of H at H#2", "no_value": "It then mixes with other modes, or no longer counts as local."}, {"change": "¹³C in place of ¹²C at C#1", "wavenumber_cm⁻¹": 1002, "shift_cm⁻¹": -1.0}], "by_method_cm⁻¹": {"r²SCAN": 1004, "HSE06": 1003, "PBEsol": 964, "RPBE": 979}, "methods'_range_as_%_of_their_mean": 4.0}, {"r²SCAN_wavenumber_cm⁻¹": 723, "degeneracy": "unclear, as this cell splits it from a partner, or mixes it with another mode, or its partner was missed", "lies": "in the gap between the host's phonon bands, from 644 to 743 cm⁻¹", "motion": "It's mostly a motion of other atoms, with under a tenth of its kinetic energy on H#2 and C#1.", "shares_of_its_kinetic_energy": {"C#8": 0.16, "C#6": 0.14, "C#4": 0.1, "C#5": 0.08, "C#11": 0.07}, "moves_for_a_longest_of_1": {"C#1": "-0.12 0.03 0.08", "H#2": "0.84 -0.29 -0.46", "C#3": "0.19 -0.05 -0.06", "C#4": "0.11 0.78 0.11", "C#5": "-0.22 -0.04 0.65", "C#6": "-0.12 -0.62 -0.70", "Si#7": "0.05 0.05 0.04", "C#8": "0.57 -0.35 -0.74", "Si#9": "-0.02 0.01 -0.05", "Si#10": "-0.02 -0.06 -0.02", "C#11": "0.03 -0.48 0.47"}, "changes_of_bonds_with_those_moves": {"C#1–C#4": -0.4, "C#1–C#5": -0.26, "C#1–C#6": 0.62}, "by_method_cm⁻¹": {"r²SCAN": 723, "HSE06": 729, "PBEsol": 711, "RPBE": 715}, "methods'_range_as_%_of_their_mean": 2.5}, {"r²SCAN_wavenumber_cm⁻¹": 700, "degeneracy": 1, "lies": "in the gap between the host's phonon bands, from 644 to 743 cm⁻¹", "motion": "It's mostly a motion of other atoms, with under a tenth of its kinetic energy on H#2 and C#1.", "shares_of_its_kinetic_energy": {"C#6": 0.28, "C#4": 0.26, "C#5": 0.24}, "moves_for_a_longest_of_1": {"C#4": "-0.67 0.68 -0.02", "C#5": "0.64 0.02 -0.68", "C#6": "0.00 -0.73 0.69", "C#8": "0.19 -0.06 -0.12", "C#11": "0.03 -0.18 0.15"}}, {"r²SCAN_wavenumber_cm⁻¹": 673, "degeneracy": 1, "lies": "in the gap between the host's phonon bands, from 644 to 743 cm⁻¹", "motion": "It's mostly a motion of other atoms, with under a tenth of its kinetic energy on H#2 and C#1.", "shares_of_its_kinetic_energy": {"C#3": 0.51, "Si#7": 0.07, "Si#9": 0.06, "Si#10": 0.06, "C#1": 0.04, "H#2": 0.04}, "moves_for_a_longest_of_1": {"C#1": "-0.16 -0.16 -0.16", "H#2": "0.54 0.56 0.56", "C#3": "0.57 0.58 0.58", "Si#7": "0.04 -0.16 -0.16", "Si#9": "-0.16 0.05 -0.16", "Si#10": "-0.16 -0.16 0.05"}, "changes_of_bonds_with_those_moves": {"C#1–H#2": 1.24}, "isotopes_in_r²SCAN": [{"change": "D in place of H at H#2", "wavenumber_cm⁻¹": 660, "shift_cm⁻¹": -13.0, "ratio_of_H's_to_D's": 1.02}, {"change": "¹³C in place of ¹²C at C#1", "wavenumber_cm⁻¹": 672, "shift_cm⁻¹": -1.0}, {"change": "¹³C in place of ¹²C at C#3", "no_value": "It then mixes with other modes, or no longer counts as local."}]}], "light_atoms_in_r²SCAN": [{"atom": "H#2", "neighbours_Å": {"C#3": 1.096}, "principal_axes": [{"axis": "-0.57 -0.58 -0.58", "force_constant_eV/Å²": 28.2, "own_wavenumber_cm⁻¹": 2758, "quartiles_cm⁻¹": [2860, 2860, 2860]}, {"axis": "-0.82 0.36 0.45", "force_constant_eV/Å²": 3.12, "own_wavenumber_cm⁻¹": 917, "quartiles_cm⁻¹": [840, 1000, 1000]}, {"axis": "0.05 -0.73 0.68", "force_constant_eV/Å²": 3.12, "own_wavenumber_cm⁻¹": 917, "quartiles_cm⁻¹": [840, 1000, 1000]}], "harmonic_zero_point_energy_saved_by_D_meV": 81}, {"atom": "C#1", "neighbours_Å": {"C#4": 1.581, "C#5": 1.582, "C#6": 1.583, "H#2": 1.625}, "principal_axes": [{"axis": "0.59 0.19 -0.78", "force_constant_eV/Å²": 25.9, "own_wavenumber_cm⁻¹": 766, "quartiles_cm⁻¹": [560, 850, 930]}, {"axis": "0.56 -0.79 0.23", "force_constant_eV/Å²": 25.8, "own_wavenumber_cm⁻¹": 764, "quartiles_cm⁻¹": [560, 840, 930]}, {"axis": "0.57 0.58 0.58", "force_constant_eV/Å²": 11.2, "own_wavenumber_cm⁻¹": 503, "quartiles_cm⁻¹": [440, 510, 510]}]}], "bonds_by_method_Å": {"H#2–C#3": {"r²SCAN": 1.096, "HSE06": 1.093, "PBEsol": 1.113, "RPBE": 1.101}, "mean from C#1 to C#4, C#5 and C#6": {"r²SCAN": 1.582, "HSE06": 1.574, "PBEsol": 1.563, "RPBE": 1.572}}, "host_crystal": {"primitive_cell_Å": ["2.1783 -2.1783 0.0000", "-2.1783 0.0000 -2.1783", "2.1783 2.1783 0.0000"], "supercell_matrices": {"90 sites": [[1, 2, 4], [-1, 3, 1], [-4, -3, -2]]}}, "run_times": ["r²SCAN relaxation, force constants and local modes, in VASP, in the small cell (91 atoms): 7,066 s on 16 vCPUs (Intel Xeon).", "HSE06 relaxation and displacements, in VASP, in the small cell (91 atoms): 1,983 s on 32 vCPUs (AMD EPYC).", "PBEsol relaxation and displacements, in VASP, in the small cell (91 atoms): 408 s on 16 vCPUs (AMD EPYC).", "RPBE relaxation and displacements, in VASP, in the small cell (91 atoms): 323 s on 16 vCPUs (Intel Xeon).", "r²SCAN single point at another spin, in VASP, in the small cell (91 atoms): 118 s on 16 vCPUs (Intel Xeon)."]}